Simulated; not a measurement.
{"series": "I adsorbed at steps", "what_changes": "the surface and its step", "about": "These values are gathered from the members' own records, and the series may have further members that aren't given here. A pair of members is compared in the methods that have both. The methods disagree on it if two put it in opposite orders, each by more than any stated margin, and it's otherwise too close to tell if one is within that margin. Signs are counted likewise. A percentage is null where the mean size is within the margin. Agreement between methods doesn't show that they're right.", "quantities": [{"quantity": "the binding to the step, in eV", "methods_and_checks": [{"for": ["the A step (close-packed, with a square microfacet) on Cu(111)", "the A step (close-packed, with a square microfacet) on Ru(0001)", "the B step (close-packed, with a triangular microfacet) on Cu(111)", "the B step (close-packed, with a triangular microfacet) on Ru(0001)"], "about": "Single points in VASP on PBEsol's structures, each stretched to the method's own bulk lattice, at 0 K and with no reconstruction. The method missed our check of whether guests gather at steps: r²SCAN+rVV10 matched 27 of 29 observations on our usual k-mesh, but so does always guessing steps. The cell's size is the largest numerical error that we found. In PBEsol tests of guests on Cu, Mo and Ru, terraces about 1.5 times as wide moved the binding by 0.01 to 0.12 eV, which is 5 to 40% of those over 0.1 eV."}, {"for": ["the step along [011] on Cu(100)"], "about": "Single points in VASP on PBEsol's structures, each stretched to the method's own bulk lattice, at 0 K and with no reconstruction. The k-mesh is about 1.4 times as dense each way as our usual one. The method missed our check of whether guests gather at steps: r²SCAN+rVV10 matched 27 of 29 observations on our usual k-mesh, but so does always guessing steps. The cell's size is the largest numerical error that we found. In PBEsol tests of guests on Cu, Mo and Ru, terraces about 1.5 times as wide moved the binding by 0.01 to 0.12 eV, which is 5 to 40% of those over 0.1 eV."}], "members": [{"member": "the A step (close-packed, with a square microfacet) on Cu(111)", "r²SCAN+rVV10": 0.22, "PBEsol": 0.23, "RPBE": 0.25}, {"member": "the A step (close-packed, with a square microfacet) on Ru(0001)", "r²SCAN+rVV10": 0.12, "PBEsol": 0.2, "RPBE": 0.16}, {"member": "the B step (close-packed, with a triangular microfacet) on Cu(111)", "r²SCAN+rVV10": 0.21, "PBEsol": 0.22, "RPBE": 0.23}, {"member": "the B step (close-packed, with a triangular microfacet) on Ru(0001)", "r²SCAN+rVV10": 0.16, "PBEsol": 0.18, "RPBE": 0.2}, {"member": "the step along [011] on Cu(100)", "r²SCAN+rVV10": 0.03, "PBEsol": 0.05, "RPBE": 0.07}], "agreement": {"margin": 0.05, "all methods": {"on_each_member's_sign": {"agree": 4, "disagree": 0, "too_close_to_tell": 1}, "on_each_pair's_order": {"agree": 4, "disagree": 0, "too_close_to_tell": 6}}, "PBEsol against r²SCAN+rVV10": {"on_each_member's_sign": {"agree": 4, "disagree": 0, "too_close_to_tell": 1}, "on_each_pair's_order": {"agree": 4, "disagree": 0, "too_close_to_tell": 6}, "mean_difference": 0.028, "mean_absolute_difference_as_percent_of_the_mean_size": 18.9, "mean_absolute_difference_in_changes_between_members_as_percent_of_their_mean_size": 31.9}, "RPBE against r²SCAN+rVV10": {"on_each_member's_sign": {"agree": 4, "disagree": 0, "too_close_to_tell": 1}, "on_each_pair's_order": {"agree": 6, "disagree": 0, "too_close_to_tell": 4}, "mean_difference": 0.034, "mean_absolute_difference_as_percent_of_the_mean_size": 23.0, "mean_absolute_difference_in_changes_between_members_as_percent_of_their_mean_size": 10.6}}}]}